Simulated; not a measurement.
{"formula": "La3TcO7", "space_group": "Cmcm", "property": "orbital make-up of the electronic states", "method": {"name": "r²SCAN, with Löwdin's projections of the states", "program": "our DFT code", "known_error": "In our tests on 61 crystals, our DFT code and VASP agreed within 0.05 eV on a centre and 1 point on a share nine times in ten, but another choice of orbitals often changes a share by 10 to 60% of itself, and typically moves a centre by 0.1 eV, or by 0.3 for an early metal's d and 0.7 for a metal's p."}, "notes": ["Our DFT code projects the states on free atoms' orbitals, made orthogonal by Löwdin's method, and our own script averages over energy, so counts and shares are approximate.", "A shell's centre is the mean energy of the middle 80% of its filled states, over all its element's atoms, and its marks are the means around their 10% and 90% points. Its count includes its share of the bonds, so a formally empty shell has one too.", "What a shell has below the lowest energy that is counted, as in the 2s bands of N, O and F, is left out, so its count can be short.", "Energies are from the valence-band top, and states are counted down to −12 eV. A shell may have gaps between its marks, so its centre is a mean and needn't be a level. Weight in a distant band can pull a mark far out, and the centre too.", "The shares of the highest filled and the lowest empty state are means over any states that are degenerate with them. Those within 0.3 eV can differ, since a flatter band nearby can outweigh that state.", "The rest of the states lies in shells that aren't named, such as most elements' outer s, or in no orbital, as between the atoms. Most metals' empty p shells aren't projected on, so their neighbours' counts and shares take in part of that weight.", "The d shell of La is wide enough to take in part of the neighbours' states, so its weight in the filled states can be too high.", "The f shell of La is empty in the free atom, so its count is mixed in from other states, and its weight in the filled states depends much on the projection.", "The remaining notes are on the crystal's structure and ground state.", "r²SCAN can choose the wrong magnetic order, or give one to a crystal that really has none."], "caution": "The crystal's structure or ground state is in some doubt; see the notes after the results.", "values": {"filled_shells": {"La 5d": {"electrons_per_atom": 1.1, "centre_eV": -3.52, "lower_mark_eV": -5.3, "upper_mark_eV": -2.2}, "La 4f": {"electrons_per_atom": 0.2, "centre_eV": -2.5, "lower_mark_eV": -4.1, "upper_mark_eV": -1.6}, "Tc 4d": {"electrons_per_atom": 4.5, "centre_eV": -4.24, "lower_mark_eV": -6.1, "upper_mark_eV": -0.1}, "O 2p": {"electrons_per_atom": 4.8, "centre_eV": -3.13, "lower_mark_eV": -5.3, "upper_mark_eV": -1.8}}, "shares_within_0.3_eV_of_the_valence_band_top_percent": {"Tc 4d": 51, "O 2p": 42, "La 5d": 4, "La 4f": 1, "the rest": 2}, "shares_within_0.3_eV_of_the_conduction_band_bottom_percent": {"Tc 4d": 57, "O 2p": 34, "La 5d": 5, "La 4f": 2, "the rest": 3}, "shares_of_the_highest_filled_state_percent": {"Tc 4d": 48, "O 2p": 46, "La 4f": 1, "La 5d": 1, "the rest": 3}, "shares_of_the_lowest_empty_state_percent": {"Tc 4d": 61, "O 2p": 29, "La 5d": 7, "La 4f": 1, "the rest": 2}}, "structure": {"cell": {"a": 11.15, "b": 7.433, "c": 7.728}, "sites": [["La", "4a", 0, 0, 0], ["La", "8g", 0.2189, 0.3148, 0.25], ["Tc", "4b", 0, 0.5, 0], ["O", "4c", 0, 0.4247, 0.25], ["O", "8g", 0.1299, 0.0295, 0.25], ["O", "16h", 0.1232, 0.3181, 0.5393]], "relaxed_in": "r²SCAN", "starting_structure": "a guess, made by putting other elements into another crystal's structure, and relaxing or resizing it with learned potentials"}, "ground_state": {"method": "r²SCAN", "program": "our DFT code", "energy_above_hull_meV_per_atom": 6, "magnetic_order": "antiferromagnetic"}, "notes_on_the_results": {"notes": ["The remaining notes are on the crystal's structure and ground state.", "Without a U, the gap in r²SCAN of a compound with moments on an open d shell can be several times too narrow."]}, "run_times": {"this_property": ["Our DFT code, r²SCAN single point with density of states (22 atoms, 100 k-points, 567-point k-mesh for the density of states, spin-polarised): 2.8 min on 16 vCPUs (Intel Xeon)."]}}